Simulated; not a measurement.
{"formula": "RaIn2F8", "space_group": "C2/m", "property": "effective masses", "method": {"name": "r²SCAN without spin–orbit coupling or phonons, as the bare bands' conductivity masses, averaged over each edge's carriers at 300 K", "program": "The DFT code and BoltzTraP2 26.3.1"}, "notes": ["A carrier's mass is the harmonic mean over directions.", "The distance to the next band is the least at one k-point, among the states within 0.1 eV of the edge.", "The remaining notes are on the crystal's structure and ground state.", "Nearly all the compounds of Ra from which the hull is built are copies of like elements' compounds, so a missing competing phase is likelier than usual.", "The gap of a halide in r²SCAN is typically 25 to 35% too narrow, by our tests."], "caution": "Some of these results are doubtful; see the notes after them.", "structure": {"cell": {"a": 6.756, "b": 10.429, "c": 4.202, "beta": 97.73}, "sites": [["Ra", "2a", 0, 0, 0], ["In", "4h", 0, 0.3268, 0.5], ["F", "4g", 0, 0.2696, 0], ["F", "4i", 0.4031, 0, 0.234], ["F", "8j", 0.1883, 0.1439, 0.5557]], "relaxed_in": "r²SCAN", "starting_structure": "a guess, made by putting other elements into another crystal's structure, with its cell estimated from like compounds, by learned potentials and a fit to DFT's volumes"}, "values": {"electron_mass_mₑ": 0.46, "electron_masses_by_direction_mₑ": {"at 9° from [10−1]": 0.41, "at 17° from [101]": 0.48, "along b": 0.49}, "electron_density_of_states_mass_mₑ": 0.45, "effective_density_of_conduction_states_at_300_K_per_cm3": 7.6e+18, "conduction_bottom_at": "Γ", "distance_to_the_next_conduction_band_eV": 2.67, "hole_mass_mₑ": 8.5, "hole_masses_by_direction_mₑ": {"at 13° from [10−1]": 4.7, "along b": 13, "at 13° from [101]": 16}, "hole_density_of_states_mass_mₑ": 9.7, "effective_density_of_valence_states_at_300_K_per_cm3": 7.6e+20, "valence_top_at": "Γ", "distance_to_the_next_valence_band_eV": 0.34}, "ground_state": {"method": "r²SCAN", "program": "dft", "energy_above_hull_meV_per_atom": 2, "magnetic_order": "none"}, "notes_on_the_results": {"on_the_method": {"known_error": "We have no test on bands as narrow as its holes', whose masses depend strongly on the functional, and whose real carriers often hop as small polarons, while in our tests the electrons' masses of 12 semiconductors were 8% off HSE06's."}}, "run_times": {"this_property": ["r²SCAN single point with band energies (11 atoms, 72 k-points, bands at 109 k-points): 11 s on 4 vCPUs (AMD EPYC).", "r²SCAN single point with band energies, 4 runs (11 atoms, 72 k-points): from 8 s (bands at 247 k-points) to 14 s (bands at 320 k-points) on 16 vCPUs (Intel Xeon), summing to 42 s.", "BoltzTraP2, band interpolation and Boltzmann transport (11 atoms, 4 bands, 481 irreducible k-points): 6 s on 4 vCPUs (AMD EPYC).", "Together these used 12 vCPU-minutes."]}}